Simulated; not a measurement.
{"material": "P4₂/mnm PbO₂(110) on F-43m InSb(110)", "family": "junctions of semiconductors and insulators", "design": {"substrate": "InSb", "film": "PbO2", "fit": 1}, "method": "Our DFT code. r²SCAN+rVV10 with PAW at 480 eV and a dipole correction, on two stoichiometric slabs that meet at one interface, in vacuum. A metal's slab is about 12 Å thick, and another's about 18 to 22 Å, or less in the densest crystals. The learned potential PET-MAD, with D3, thins the strained film, relaxes each slab's far face, and searches the placings of a few stored endings. It moves a magnetic metal, and some other magnets, only as a whole, and those thin as a usual metal does. For up to three pairs of endings, DFT then relaxes up to 6 Å on each side of the interface, with the rest of the film rigid, and the same atoms of each slab alone. The values are those of the pair with the highest work of separation less the cost of its two cuts, which is the potential's less what the bare slabs gain in DFT. Band edges are the unstrained bulk crystals' in HSE06, plus spin–orbit shifts from r²SCAN in VASP where an element is as heavy as Cu (in a magnet, only with Se, Br, Te or I). They are lined up by the atoms' potentials in each slab's middle, and followed to the interface along any field there. Where a metal's carriers enter r²SCAN's own bands, they are read just behind the relaxed atoms. The crystals were relaxed once beforehand in VASP's r²SCAN+rVV10, and PET-MAD ranked their faces.", "check_against_measurements": {"summary": "The valence offsets were compared with published measurements on 103 pairs, whatever face was measured, and the conduction offsets on 40, many of them derived from measured gaps. They were 0.91 and 0.93 eV off (root mean square). Half of the valence offsets were within 0.38 eV, but 19 missed by over 1 eV, and the worst by 3.9 eV. Sorted afterwards, those with a face that is said to be made neutral by a partly filled plane, or with a warning of a field, did no better than predicting no change, and those with a gap of over 6 eV were about 1.2 eV off. The work and the dipole are unchecked. About a fifth of the library was added after this comparison: most of its magnets, ordered alloys and semimetals, every crystal of over 24 atoms, and those with Pr, Nd or a noble gas.", "properties": {"valence offset": {"bar": "missed, with a mean error in a change of 0.92 eV, against a bar of 0.35 and 1.76 for predicting no change", "least_change_taken_as_resolved": "0.95 eV"}, "conduction offset": {"bar": "missed, with a mean error in a change of 0.70 eV, against a bar of 0.35 and 1.42 for predicting no change", "least_change_taken_as_resolved": "0.95 eV"}}}, "known_limit": "Our DFT code often warns that a k-mesh, which is shifted off Γ, lacks the crystal's symmetry. For 107 bulk crystals with that warning, the HSE06 gaps were within 0.1 eV of VASP's. Its effect on the slabs is untested.", "no_result": "PbO₂ has no gap in HSE06 with spin–orbit coupling.", "run_times": ["r²SCAN+rVV10 potentials and edges of a bulk crystal in our DFT code, 2 runs (2 to 6 atoms): 5 to 19 s each on 16 vCPUs (AMD EPYC, Intel Xeon).", "HSE06 band edges of a bulk crystal in our DFT code, 2 runs (2 to 6 atoms): 6 to 9 s each on 16 vCPUs (AMD EPYC).", "structure search with the learned potential PET-MAD and D3 (228 atoms): 706 s on 16 vCPUs (AMD EPYC)."]}